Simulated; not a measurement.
{"formula": "NaTlP2O7", "space_group": "P-1", "property": "Bader charges", "method": {"name": "r²SCAN, with Bader's analysis of the density", "program": "our DFT code", "known_error": "In our tests on over 100 crystals, our DFT code's and VASP's mean charges of an element differed by 0.01 e in the median, and by about 0.3 e at most, in perchlorates, where our DFT code's match a calculation with all the electrons."}, "notes": ["Sites are numbered by element in the order of the structure's list, and are given only where an element's atoms differ by 0.05 e or more.", "A Bader charge is not an oxidation state: in a salt it's usually smaller, and in an alloy it also counts how the atoms share the space.", "Our own script averages the atoms' charges, and gives any maximum of the density on a bond between two like atoms of a non-metal or metalloid to those atoms.", "The values leave out spin–orbit coupling.", "The remaining notes are on the crystal's structure and ground state.", "The gap in r²SCAN is typically 20 to 30% too narrow, by our tests."], "structure": {"cell": {"a": 6.643, "b": 6.653, "c": 6.928, "alpha": 65.78, "beta": 84.72, "gamma": 82.38}, "sites": [["Na", "2i", 0.12, 0.202, 0.3241], ["Tl", "2i", 0.3347, 0.3989, 0.7385], ["P", "2i", 0.1453, 0.7205, 0.2493], ["P", "2i", 0.3816, 0.8568, 0.8337], ["O", "2i", 0.0002, 0.5884, 0.1999], ["O", "2i", 0.0505, 0.8639, 0.3561], ["O", "2i", 0.2439, 0.8809, 0.028], ["O", "2i", 0.2723, 0.7311, 0.7429], ["O", "2i", 0.3262, 0.5525, 0.3677], ["O", "2i", 0.3971, 0.0955, 0.677], ["O", "2i", 0.4118, 0.2622, 0.08]], "relaxed_in": "r²SCAN", "starting_structure": "a guess, made by putting other elements into another crystal's structure, and relaxing or resizing it with learned potentials"}, "values": {"mean_charges_e": {"Na": 0.91, "Tl": 1.82, "P": 3.87, "O": -1.5}, "charges_of_unlike_sites_e": {"O1": -1.47, "O2": -1.57, "O3": -1.62, "O4": -1.46, "O5": -1.44, "O6": -1.44, "O7": -1.48}, "mean_basin_volumes_Å3": {"Na": 8.9, "Tl": 15.2, "P": 2.8, "O": 15.5}}, "ground_state": {"method": "r²SCAN", "program": "our DFT code", "energy_above_hull_meV_per_atom": 0, "magnetic_order": "none"}, "run_times": {"this_property": ["Our DFT code, r²SCAN single point with Bader charges (22 atoms, 150 k-points): 23 s on 16 vCPUs (Intel Xeon)."]}}